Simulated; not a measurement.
{"series": "Adsorption of the compounds SiX4 on hydroxylated α-Al₂O₃(0001), with 15.3 bridging OH per nm²", "what_changes": "the ligands", "about": "These values are gathered from the members' own records, and the series may have further members that aren't given here. A pair of members is compared in the methods that have both. The methods disagree on it if two put it in opposite orders, each by more than any stated margin, and it's otherwise too close to tell if one is within that margin. Signs are counted likewise. A percentage is null where the mean size is within the margin. Agreement between methods doesn't show that they're right.", "quantities": [{"quantity": "adsorption energy, in eV", "methods_and_checks": ["Plane-wave PAW DFT, with one adsorbate in a periodic slab's cell. A learned potential proposed the poses, r²SCAN+rVV10 relaxed the best, and the other functionals took its lowest structure, which they relaxed again on metals and left as it was elsewhere, so another form may be lower in them. Each value is for the lowest structure found in which the adsorbate stays whole, counted from the clean slab and the free adsorbate, and is negative for binding. A member that reacted in every start, or in effect in its lowest structure, is missing. Reactions weren't searched for and no barrier was calculated, so a member with no remark on a lower product may be only metastable too. Members can also differ in their cell, as each one's coverage shows, and unlike surfaces in their slab's thickness and in how fully they're ended."], "members": [{"member": "SiH4", "note": "0.7 per nm²; no bond to the surface; its class is unchecked against measurements", "r²SCAN+rVV10": -0.3, "rev-vdW-DF2": -0.28, "RPBE-D3": -0.33, "HSE06-D3": -0.37, "ωB97M-V": -0.34}, {"member": "SiF4", "note": "0.7 per nm²; Si bonded to the surface's O at 1.65 Å, hydrogen-bonded, with 1 O–H bond of the slab opened; its class is unchecked against measurements", "r²SCAN+rVV10": -0.87, "rev-vdW-DF2": -0.7, "RPBE-D3": -0.47, "HSE06-D3": -0.83, "ωB97M-V": -0.82}, {"member": "SiCl4", "note": "0.7 per nm²; hydrogen-bonded; its class is unchecked against measurements", "r²SCAN+rVV10": -0.45, "rev-vdW-DF2": -0.4, "RPBE-D3": -0.48, "HSE06-D3": -0.58, "ωB97M-V": -0.49}, {"member": "SiBr4", "note": "0.7 per nm²; hydrogen-bonded; its class is unchecked against measurements", "r²SCAN+rVV10": -0.51, "rev-vdW-DF2": -0.46, "RPBE-D3": -0.58, "HSE06-D3": -0.7, "ωB97M-V": -0.56}, {"member": "SiI4", "note": "0.7 per nm²; hydrogen-bonded; its class is unchecked against measurements", "r²SCAN+rVV10": -0.61, "rev-vdW-DF2": -0.56, "RPBE-D3": -0.69, "HSE06-D3": -0.9, "ωB97M-V": -0.68}, {"member": "Si(NCO)4", "note": "0.7 per nm²; hydrogen-bonded; its class is unchecked against measurements", "r²SCAN+rVV10": -0.98, "rev-vdW-DF2": -0.8, "RPBE-D3": -0.94, "HSE06-D3": -1.04, "ωB97M-V": -1.03}, {"member": "SiMe4", "note": "0.7 per nm²; no bond to the surface; its class is unchecked against measurements", "r²SCAN+rVV10": -0.44, "rev-vdW-DF2": -0.39, "RPBE-D3": -0.5, "HSE06-D3": -0.55, "ωB97M-V": -0.47}, {"member": "Si(OMe)4", "note": "0.7 per nm²; hydrogen-bonded; its class is unchecked against measurements", "r²SCAN+rVV10": -0.86, "rev-vdW-DF2": -0.73, "RPBE-D3": -0.83, "HSE06-D3": -0.89, "ωB97M-V": -0.9}, {"member": "Si(OEt)4", "note": "0.7 per nm²; hydrogen-bonded; its class is unchecked against measurements", "r²SCAN+rVV10": -1.13, "rev-vdW-DF2": -0.99, "RPBE-D3": -1.15, "HSE06-D3": -1.21, "ωB97M-V": -1.19}, {"member": "Si(NMe2)4", "note": "0.7 per nm²; hydrogen-bonded; its class is unchecked against measurements", "r²SCAN+rVV10": -0.9, "rev-vdW-DF2": -0.79, "RPBE-D3": -0.95, "HSE06-D3": -1.02, "ωB97M-V": -0.95}], "agreement": {"margin": 0.05, "all methods": {"on_each_member's_sign": {"agree": 10, "disagree": 0}, "on_each_pair's_order": {"agree": 35, "disagree": 2, "too_close_to_tell": 8}}, "rev-vdW-DF2 against r²SCAN+rVV10": {"on_each_member's_sign": {"agree": 10, "disagree": 0}, "on_each_pair's_order": {"agree": 40, "disagree": 0, "too_close_to_tell": 5}, "mean_difference": 0.095, "mean_absolute_difference_as_percent_of_the_mean_size": 13.5, "mean_absolute_difference_in_changes_between_members_as_percent_of_their_mean_size": 20.4}, "RPBE-D3 against r²SCAN+rVV10": {"on_each_member's_sign": {"agree": 10, "disagree": 0}, "on_each_pair's_order": {"agree": 36, "disagree": 2, "too_close_to_tell": 7}, "mean_difference": 0.013, "mean_absolute_difference_as_percent_of_the_mean_size": 11.5, "mean_absolute_difference_in_changes_between_members_as_percent_of_their_mean_size": 38.0}, "HSE06-D3 against r²SCAN+rVV10": {"on_each_member's_sign": {"agree": 10, "disagree": 0}, "on_each_pair's_order": {"agree": 38, "disagree": 1, "too_close_to_tell": 6}, "mean_difference": -0.104, "mean_absolute_difference_as_percent_of_the_mean_size": 15.9, "mean_absolute_difference_in_changes_between_members_as_percent_of_their_mean_size": 31.2}, "ωB97M-V against r²SCAN+rVV10": {"on_each_member's_sign": {"agree": 10, "disagree": 0}, "on_each_pair's_order": {"agree": 41, "disagree": 0, "too_close_to_tell": 4}, "mean_difference": -0.038, "mean_absolute_difference_as_percent_of_the_mean_size": 6.8, "mean_absolute_difference_in_changes_between_members_as_percent_of_their_mean_size": 9.3}}}]}